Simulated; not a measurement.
{"formula": "Sc2PtIn8", "space_group": "P4/mmm", "property": "plasma frequency and Fermi velocity", "method": {"name": "r²SCAN", "program": "The DFT code and BoltzTraP2 26.3.1", "known_error": "In our tests on 28 metals, its plasma frequencies missed the measured ones by 13% in the median and were mostly too high, most of all in the magnets Fe and FeSn, at 1.7 and 2.6 times the measured."}, "notes": ["BoltzTraP2 interpolated the bands from 544 irreducible k-points. The sums over the Fermi surface are at 300 K, without spin–orbit coupling. The plasma frequency is Drude's, unscreened. All electrons are taken to have one mean free path λ, which isn't calculated. Correlations that make electrons heavier are left out."], "structure": {"cell": {"a": 4.578, "c": 11.799}, "sites": [["Sc", "2g", 0, 0, 0.3151], ["Pt", "1a", 0, 0, 0], ["In", "2e", 0, 0.5, 0.5], ["In", "2h", 0.5, 0.5, 0.3112], ["In", "4i", 0, 0.5, 0.1311]], "relaxed_in": "r²SCAN", "starting_structure": "a guess, made by putting other elements into a known structure and scaling its cell"}, "values": {"plasma_frequency_eV": 4.58, "rms_fermi_velocity_1e5_m_per_s": 6.83, "resistivity_times_mean_free_path_1e-16_ohm_m2": 17.2, "lowest_plasma_frequency_eV": 3.14, "highest_plasma_frequency_eV": 5.15, "resistivity_times_mean_free_path_along_best_axis_1e-16_ohm_m2": 14.1, "resistivity_times_mean_free_path_along_worst_axis_1e-16_ohm_m2": 30.7}, "ground_state": {"method": "r²SCAN", "program": "dft", "energy_above_hull_meV_per_atom": 17, "magnetic_order": "none"}, "notes_on_the_results": {"notes": ["The plasma frequency is 5.15 eV in the ab plane and 3.14 along c, with a root mean square of 4.58. On their own k-mesh, these sums have 0.39 states per eV and atom at the Fermi level.", "The resistivity times λ is 14.1 × 10⁻¹⁶ Ω m² in the ab plane and 30.7 along c, with a harmonic mean of 17.2."]}, "run_times": {"this_property": ["r²SCAN single point with band energies (11 atoms, 196 k-points, bands at 40 k-points): 22 s on 4 vCPUs (AMD EPYC).", "r²SCAN single point with band energies, 6 runs (11 atoms, 196 k-points): from 7 s (bands at 92 k-points) to 26 s (bands at 544 k-points) on 16 vCPUs (AMD EPYC), summing to 1.8 min.", "BoltzTraP2, band interpolation and Boltzmann transport, 4 runs (11 atoms, 6 bands): from 5 s (40 irreducible k-points) to 7 s (544 irreducible k-points) on 4 vCPUs (AMD EPYC), summing to 24 s.", "Together these used 31 vCPU-minutes."]}}